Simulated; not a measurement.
{"material": "C2/c SrGeO₃(10-1) on P4/nmm LiOH(001)", "family": "junctions of semiconductors and insulators", "design": {"substrate": "LiOH", "film": "SrGeO3", "fit": 1}, "method": "One abrupt interface between two stoichiometric slabs in vacuum, at 0 K, with the film strained to the substrate. Indices are on the axes of each space group's standard setting. Each crystal was relaxed beforehand in r²SCAN+rVV10 in VASP. The learned potential PET-MAD ranked its faces and endings, and with D3 chose the arrangement, and but for magnetic metals and some other magnets set the film's thinning and inner displacements and each slab's far face, which DFT holds as they are. r²SCAN+rVV10 in our DFT code (PAW, 480 eV, dipole correction) relaxed up to 6 Å on each side of the interface, and the same atoms of each slab alone, for up to three pairs of endings. The values are those of the pair with the highest work of separation less the cost of its two cuts, which is the potential's less what the bare slabs gain in DFT. Band edges are those of the unstrained bulk crystals in HSE06, plus any spin–orbit shift from r²SCAN in VASP, lined up by the atoms' potentials in each slab's middle, and followed to the interface along any field there.", "check_against_measurements": {"summary": "The valence offsets were compared with published measurements on 103 pairs, whatever face was measured, and the conduction offsets on 40, many of them derived from measured gaps. They were 0.91 and 0.93 eV off (root mean square). Half of the valence offsets were within 0.38 eV, but 19 missed by over 1 eV, and the worst by 3.9 eV. Sorted afterwards, those with a face that is said to be made neutral by a partly filled plane, or with a warning of a field, did no better than predicting no change, and those with a gap of over 6 eV were about 1.2 eV off. The work and the dipole are unchecked. About a fifth of the library was added after this comparison: most of its magnets, ordered alloys and semimetals, every crystal of over 24 atoms, and those with Pr, Nd or a noble gas.", "properties": {"valence offset": {"bar": "missed, with a mean error in a change of 0.92 eV, against a bar of 0.35 and 1.76 for predicting no change", "least_change_taken_as_resolved": "0.95 eV"}, "conduction offset": {"bar": "missed, with a mean error in a change of 0.70 eV, against a bar of 0.35 and 1.42 for predicting no change", "least_change_taken_as_resolved": "0.95 eV"}}}, "warnings": ["Only those faces of SrGeO₃ that have small cells were tried, so it may have one of lower energy.", "Nothing tests how far the two crystals would react in time, or whether this interface could be grown. Other faces, endings or oxygen contents can give very different values."], "substrate": {"formula": "LiOH", "space_group": "P4/nmm", "lattice_lengths_A": [3.505, 3.505, 4.086], "face": "(001)", "cells_in_the_ending": 1, "outer_planes_before_relaxing": "H, O at 1.0 Å, Li₂ at 1.8 Å, O at 2.6 Å", "on_the_relaxed_bare_face": "each element's outermost atom lies at a depth of 0.0 Å for H, 1.0 Å for O and 1.8 Å for Li", "hse06_gap_eV": 6.19, "r2scan_rvv10_gap_without_spin_orbit_coupling_eV": 4.93, "spin_orbit_coupling_included": false, "bare_ionisation_energy_eV": 6.0, "bare_electron_affinity_eV": -0.19}, "film": {"formula": "SrGeO3", "space_group": "C2/c", "lattice_lengths_A": [12.496, 7.228, 11.258], "face": "(10-1)", "cells_in_the_ending": 1, "outer_planes_before_relaxing": "O₂, Sr₂Ge₂ at 1.3 Å, O₄ at 1.7 Å, O₂ at 1.9 Å", "on_the_relaxed_bare_face": "each element's outermost atom lies at a depth of 0.0 Å for O, 1.1 Å for Sr and 1.2 Å for Ge", "note": "The lattice lengths are the unstrained crystal's, and the bare levels the strained film's.", "hse06_gap_eV": 5.27, "r2scan_rvv10_gap_without_spin_orbit_coupling_eV": 4.02, "spin_orbit_coupling_included": true, "bare_ionisation_energy_eV": 7.96, "bare_electron_affinity_eV": 2.69}, "fit": "1 cell of SrGeO₃(10-1) on 8 of LiOH(001), with [010] along [100], in 98.3 Å² and 360 atoms; the film is strained by +4.2% and −3.0% in the plane and +0.5% along its normal", "values": {"valence_offset_eV": -0.86, "conduction_offset_eV": -1.78, "work_of_separation_J_per_m2": 0.43, "shortest_distance_across_A": 1.52, "interface_dipole_eV": 1.1, "alignment": "staggered (type II), with the lower conduction edge in SrGeO₃ and the higher valence edge in LiOH"}, "standard_errors": {}, "definitions": {"valence_offset_eV": "The film's valence edge less the substrate's.", "conduction_offset_eV": "The film's conduction edge less the substrate's.", "work_of_separation_J_per_m2": "The energy to part the interface into two relaxed slabs, with the film still strained.", "shortest_distance_across_A": "The shortest distance between an atom of the substrate and one of the film.", "interface_dipole_eV": "How far joining raises the film's levels against the substrate's, from where a common vacuum level puts them."}, "search": ["the learned potential PET-MAD, with D3's dispersion, relaxed 32 placings, and has a work of separation of 0.52 J/m² for this one", "LiOH ends, before relaxing and in one cell of its face, in H, O at 1.0 Å, Li₂ at 1.8 Å, O at 2.6 Å", "SrGeO₃ ends, before relaxing and in one cell of its face, in O₂, Sr₂Ge₂ at 1.3 Å, O₄ at 1.7 Å, O₂ at 1.9 Å"], "other_endings": [], "bonding": "shortest distance across 1.52 Å (O–H, the film's atom first); contacts within 1.17 times their covalent radii and 0.7 Å of both atoms' shortest: O–Li 1.0 per nm² at 1.96 Å, Sr–O 3.1 per nm² at 2.49–2.67 Å", "structure": {"cell_A": [[7.009, 0.0, 0.0], [0.0, 14.018, 0.0], [0.0, 0.0, 53.76]], "symbols": "H O Li Li O H H O Li Li O H H O Li Li O H H O Li Li O H H O Li Li O H H O Li Li O H H O Li Li O H H O Li Li O H H O Li Li O H H O Li Li O H H O Li Li O H H O Li Li O H H O Li Li O H H O Li Li O H H O Li Li O H H O Li Li O H H O Li Li O H H O Li Li O H H O Li Li O H H O Li Li O H H O Li Li O H H O Li Li O H H O Li Li O H H O Li Li O H H O Li Li O H H O Li Li O H H O Li Li O H H O Li Li O H H O Li Li O H H O Li Li O H H O Li Li O H H O Li Li O H H O Li Li O H H O Li Li O H H O Li Li O H H O Li Li O H H O Li Li O H H O Li Li O H H O Li Li O H H O Li Li O H O O Sr Sr Ge Ge O O O O O O Sr Sr Ge Ge O O O O O O O O Ge Ge Sr Sr O O O O Sr Sr Ge Ge O O O O O O Sr Sr Ge Ge O O O O O O O O Ge Ge Sr Sr O O O O Sr Sr Ge Ge O O O O O O Sr Sr Ge Ge O O O O O O O O Ge Ge Sr Sr O O O O Sr Sr Ge Ge O O O O O O Sr Sr Ge Ge O O O O O O O O Ge Ge Sr Sr O O", "substrate_atoms": 240, "positions_from_the_learned_potential_A": [[7.01, 1.74, 6.79], [0.0, 1.75, 7.74], [0.0, 14.01, 8.58], [1.75, 1.75, 8.58], [1.76, 14.02, 9.43], [1.74, 14.01, 10.39], [7.0, 1.75, 10.86], [0.0, 1.75, 11.82], [0.0, 0.0, 12.66], [1.75, 1.75, 12.66], [1.75, 0.0, 13.51], [1.75, 0.0, 14.47], [0.0, 1.75, 14.94], [0.0, 1.75, 15.91], [0.0, 0.0, 16.75], [1.75, 1.75, 16.75], [1.75, 0.0, 17.59], [1.75, 0.0, 18.56], [0.0, 1.75, 19.03], [0.0, 1.75, 19.99], [0.0, 0.0, 20.84], [1.75, 1.75, 20.84], [1.75, 0.0, 21.68], [1.73, 0.0, 22.64], [0.31, 1.89, 22.96], [0.16, 1.81, 23.9], [0.09, 0.03, 24.7], [1.81, 1.77, 24.89], [1.79, 0.02, 25.67], [1.68, 0.19, 26.6], [7.01, 5.25, 6.79], [0.0, 5.25, 7.74], [0.0, 3.5, 8.58], [1.75, 5.25, 8.58], [1.76, 3.5, 9.43], [1.74, 3.49, 10.39], [7.0, 5.25, 10.86], [0.0, 5.26, 11.82], [0.0, 3.5, 12.66], [1.75, 5.26, 12.66], [1.75, 3.5, 13.51], [1.75, 3.5, 14.47], [0.0, 5.26, 14.94], [0.0, 5.26, 15.91], [0.0, 3.5, 16.75], [1.75, 5.26, 16.75], [1.75, 3.5, 17.59], [1.75, 3.5, 18.56], [0.0, 5.26, 19.03], [0.0, 5.26, 19.99], [0.0, 3.5, 20.84], [1.75, 5.26, 20.84], [1.75, 3.5, 21.68], [1.73, 3.5, 22.64], [0.22, 5.18, 23.1], [0.1, 5.2, 24.05], [0.07, 3.46, 24.93], [1.79, 5.2, 25.06], [1.78, 3.46, 25.84], [1.66, 3.12, 26.72], [7.01, 8.75, 6.79], [0.0, 8.76, 7.74], [0.0, 7.01, 8.58], [1.75, 8.76, 8.58], [1.76, 7.01, 9.43], [1.74, 7.0, 10.39], [7.0, 8.76, 10.86], [0.0, 8.76, 11.82], [0.0, 7.01, 12.66], [1.75, 8.76, 12.66], [1.75, 7.01, 13.51], [1.75, 7.01, 14.47], [0.0, 8.76, 14.94], [0.0, 8.76, 15.91], [0.0, 7.01, 16.75], [1.75, 8.76, 16.75], [1.75, 7.01, 17.59], [1.75, 7.01, 18.56], [0.0, 8.76, 19.03], [0.0, 8.76, 19.99], [0.0, 7.01, 20.84], [1.75, 8.76, 20.84], [1.75, 7.01, 21.68], [1.74, 6.98, 22.64], [6.89, 8.83, 23.3], [6.96, 8.8, 24.25], [0.03, 6.92, 24.96], [1.75, 8.78, 25.04], [1.8, 6.97, 25.78], [1.85, 7.0, 26.75], [7.01, 12.26, 6.79], [0.0, 12.26, 7.74], [0.0, 10.51, 8.58], [1.75, 12.26, 8.58], [1.76, 10.51, 9.43], [1.74, 10.5, 10.39], [7.0, 12.26, 10.86], [0.0, 12.27, 11.82], [0.0, 10.51, 12.66], [1.75, 12.27, 12.66], [1.75, 10.51, 13.51], [1.75, 10.51, 14.47], [0.0, 12.27, 14.94], [0.0, 12.27, 15.91], [0.0, 10.51, 16.75], [1.75, 12.27, 16.75], [1.75, 10.51, 17.59], [1.75, 10.51, 18.56], [0.0, 12.27, 19.03], [0.0, 12.27, 19.99], [0.0, 10.51, 20.84], [1.75, 12.27, 20.84], [1.75, 10.51, 21.68], [1.75, 10.48, 22.64], [0.28, 12.11, 23.05], [0.1, 12.22, 23.98], [6.98, 10.63, 25.06], [1.74, 12.27, 25.04], [1.73, 10.56, 25.9], [1.68, 10.21, 26.79], [3.5, 1.74, 6.79], [3.51, 1.75, 7.74], [3.51, 14.01, 8.58], [5.26, 1.75, 8.58], [5.26, 14.02, 9.43], [5.25, 14.01, 10.39], [3.5, 1.75, 10.86], [3.5, 1.75, 11.82], [3.5, 0.0, 12.66], [5.26, 1.75, 12.66], [5.26, 0.0, 13.51], [5.26, 0.0, 14.47], [3.5, 1.75, 14.94], [3.5, 1.75, 15.91], [3.5, 0.0, 16.75], [5.26, 1.75, 16.75], [5.26, 0.0, 17.59], [5.26, 0.0, 18.56], [3.5, 1.75, 19.03], [3.5, 1.75, 19.99], [3.5, 0.0, 20.84], [5.26, 1.75, 20.84], [5.26, 0.0, 21.68], [5.23, 14.02, 22.64], [3.29, 1.89, 22.97], [3.46, 1.81, 23.91], [3.47, 0.03, 24.7], [5.32, 1.79, 24.38], [5.34, 0.02, 25.33], [5.02, 0.66, 26.01], [3.5, 5.25, 6.79], [3.51, 5.25, 7.74], [3.51, 3.5, 8.58], [5.26, 5.25, 8.58], [5.26, 3.5, 9.43], [5.25, 3.49, 10.39], [3.5, 5.25, 10.86], [3.5, 5.26, 11.82], [3.5, 3.5, 12.66], [5.26, 5.26, 12.66], [5.26, 3.5, 13.51], [5.26, 3.5, 14.47], [3.5, 5.26, 14.94], [3.5, 5.26, 15.91], [3.5, 3.5, 16.75], [5.26, 5.26, 16.75], [5.26, 3.5, 17.59], [5.26, 3.5, 18.56], [3.5, 5.26, 19.03], [3.5, 5.26, 19.99], [3.5, 3.5, 20.84], [5.26, 5.26, 20.84], [5.26, 3.5, 21.68], [5.22, 3.57, 22.64], [3.33, 5.11, 23.1], [3.47, 5.18, 24.05], [3.51, 3.45, 24.95], [5.29, 5.11, 24.74], [5.32, 3.44, 25.62], [5.14, 2.85, 26.37], [3.5, 8.75, 6.79], [3.51, 8.76, 7.74], [3.51, 7.01, 8.58], [5.26, 8.76, 8.58], [5.26, 7.01, 9.43], [5.25, 7.0, 10.39], [3.5, 8.76, 10.86], [3.5, 8.76, 11.82], [3.5, 7.01, 12.66], [5.26, 8.76, 12.66], [5.26, 7.01, 13.51], [5.26, 7.01, 14.47], [3.5, 8.76, 14.94], [3.5, 8.76, 15.91], [3.5, 7.01, 16.75], [5.26, 8.76, 16.75], [5.26, 7.01, 17.59], [5.26, 7.01, 18.56], [3.5, 8.76, 19.03], [3.5, 8.76, 19.99], [3.5, 7.01, 20.84], [5.26, 8.76, 20.84], [5.26, 7.01, 21.68], [5.25, 6.94, 22.64], [3.62, 8.88, 23.28], [3.56, 8.82, 24.24], [3.52, 6.94, 24.87], [5.26, 8.78, 25.05], [5.24, 6.62, 25.78], [5.37, 7.42, 26.34], [3.5, 12.26, 6.79], [3.51, 12.26, 7.74], [3.51, 10.51, 8.58], [5.26, 12.26, 8.58], [5.26, 10.51, 9.43], [5.25, 10.5, 10.39], [3.5, 12.26, 10.86], [3.5, 12.27, 11.82], [3.5, 10.51, 12.66], [5.26, 12.27, 12.66], [5.26, 10.51, 13.51], [5.26, 10.51, 14.47], [3.5, 12.27, 14.94], [3.5, 12.27, 15.91], [3.5, 10.51, 16.75], [5.26, 12.27, 16.75], [5.26, 10.51, 17.59], [5.26, 10.51, 18.56], [3.5, 12.27, 19.03], [3.5, 12.27, 19.99], [3.5, 10.51, 20.84], [5.26, 12.27, 20.84], [5.26, 10.51, 21.68], [5.24, 10.56, 22.64], [3.19, 12.17, 23.03], [3.39, 12.24, 23.97], [3.48, 10.64, 25.04], [5.25, 12.36, 24.53], [5.18, 11.15, 25.91], [5.18, 10.34, 26.46], [2.06, 9.72, 46.97], [0.61, 2.72, 46.97], [1.5, 4.71, 45.87], [1.18, 11.72, 45.87], [2.62, 8.72, 45.73], [0.06, 1.71, 45.74], [5.28, 1.66, 45.47], [4.4, 8.68, 45.48], [6.04, 11.12, 45.25], [3.65, 4.11, 45.26], [2.27, 7.06, 45.34], [0.41, 0.05, 45.35], [4.93, 13.3, 44.31], [4.76, 6.3, 44.31], [4.26, 2.72, 44.45], [5.43, 9.73, 44.46], [0.71, 2.62, 44.27], [1.97, 9.63, 44.26], [0.25, 5.33, 43.69], [2.44, 12.34, 43.69], [3.52, 1.48, 43.51], [6.17, 8.48, 43.52], [4.5, 10.6, 43.17], [5.19, 3.59, 43.17], [6.97, 3.73, 43.08], [2.73, 10.74, 43.08], [1.25, 7.55, 42.8], [1.43, 0.55, 42.8], [5.93, 13.72, 42.22], [3.76, 6.72, 42.22], [0.3, 2.95, 41.59], [2.39, 9.96, 41.59], [4.88, 9.07, 41.1], [4.81, 2.06, 41.1], [6.23, 12.84, 40.77], [3.46, 5.83, 40.77], [1.67, 5.92, 40.63], [1.01, 12.93, 40.63], [2.69, 1.07, 40.48], [7.0, 8.08, 40.48], [5.88, 11.24, 40.27], [3.82, 4.23, 40.27], [1.34, 3.36, 39.48], [1.34, 10.37, 39.48], [0.65, 6.86, 39.48], [2.03, 13.87, 39.48], [4.18, 6.86, 39.48], [5.51, 13.86, 39.48], [3.82, 9.49, 38.69], [5.87, 2.48, 38.69], [7.0, 5.64, 38.48], [2.69, 12.64, 38.48], [1.01, 0.79, 38.33], [1.67, 7.8, 38.33], [3.46, 7.88, 38.19], [6.23, 0.87, 38.19], [4.81, 11.66, 37.87], [4.88, 4.65, 37.87], [2.41, 3.75, 37.33], [0.27, 10.77, 37.33], [3.78, 7.03, 36.73], [5.92, 0.02, 36.73], [1.38, 13.15, 36.2], [1.31, 6.14, 36.2], [2.72, 2.9, 35.87], [6.97, 9.91, 35.87], [5.18, 9.99, 35.73], [4.51, 2.98, 35.73], [6.2, 5.15, 35.58], [3.5, 12.16, 35.58], [2.37, 1.29, 35.37], [0.31, 8.3, 35.37], [4.85, 7.43, 34.58], [4.85, 0.42, 34.58], [4.16, 10.93, 34.58], [5.53, 3.92, 34.58], [0.68, 10.93, 34.58], [2.0, 3.92, 34.58], [0.32, 13.56, 33.79], [2.37, 6.55, 33.8], [3.49, 9.71, 33.58], [6.19, 2.7, 33.59], [4.51, 4.86, 33.43], [5.18, 11.88, 33.44], [6.97, 11.96, 33.29], [2.72, 4.95, 33.29], [1.31, 1.71, 32.97], [1.38, 8.72, 32.97], [5.84, 7.86, 32.36], [3.72, 0.75, 32.5], [0.29, 11.06, 31.86], [2.41, 4.07, 31.84], [4.95, 3.25, 31.31], [4.75, 10.3, 31.28], [6.25, 7.03, 30.91], [3.43, 0.01, 30.98], [1.65, 0.16, 30.82], [1.01, 7.25, 30.84], [2.7, 9.36, 30.43], [0.01, 2.34, 30.48], [6.0, 5.4, 30.37], [3.72, 12.45, 30.36], [1.27, 11.61, 29.77], [1.42, 4.5, 29.75], [0.7, 1.05, 29.56], [1.97, 8.07, 29.54], [4.16, 1.22, 29.91], [5.52, 7.99, 29.59], [3.79, 3.77, 28.94], [5.96, 10.8, 29.06], [0.08, 13.71, 28.72], [2.58, 6.67, 28.76], [0.94, 8.98, 28.39], [1.75, 2.03, 28.48], [3.55, 2.12, 28.49], [6.18, 9.2, 28.43], [4.67, 5.85, 28.08], [5.09, 12.91, 27.75], [4.27, 1.32, 27.2], [5.37, 8.8, 27.0]], "relaxed_positions_A": [[7.01, 1.74, 6.79], [0.0, 1.75, 7.74], [0.0, 14.01, 8.58], [1.75, 1.75, 8.58], [1.76, 14.02, 9.43], [1.74, 14.01, 10.39], [7.0, 1.75, 10.86], [0.0, 1.75, 11.82], [0.0, 0.0, 12.66], [1.75, 1.75, 12.66], [1.75, 0.0, 13.51], [1.75, 0.0, 14.47], [0.0, 1.75, 14.94], [0.0, 1.75, 15.91], [0.0, 0.0, 16.75], [1.75, 1.75, 16.75], [1.75, 0.0, 17.59], [1.75, 0.0, 18.56], [0.0, 1.75, 19.03], [0.0, 1.75, 19.99], [0.0, 0.0, 20.84], [1.75, 1.75, 20.84], [1.75, 0.0, 21.68], [1.75, 0.01, 22.64], [0.29, 1.9, 22.98], [0.14, 1.81, 23.93], [0.08, 0.02, 24.72], [1.8, 1.76, 24.91], [1.76, 0.01, 25.71], [1.63, 0.2, 26.64], [7.01, 5.25, 6.79], [0.0, 5.25, 7.74], [0.0, 3.5, 8.58], [1.75, 5.25, 8.58], [1.76, 3.5, 9.43], [1.74, 3.49, 10.39], [7.0, 5.25, 10.86], [0.0, 5.26, 11.82], [0.0, 3.5, 12.66], [1.75, 5.26, 12.66], [1.75, 3.5, 13.51], [1.75, 3.5, 14.47], [0.0, 5.26, 14.94], [0.0, 5.26, 15.91], [0.0, 3.5, 16.75], [1.75, 5.26, 16.75], [1.75, 3.5, 17.59], [1.75, 3.5, 18.56], [0.0, 5.26, 19.03], [0.0, 5.26, 19.99], [0.0, 3.5, 20.84], [1.75, 5.26, 20.84], [1.75, 3.5, 21.68], [1.75, 3.51, 22.64], [0.2, 5.18, 23.12], [0.09, 5.2, 24.07], [0.07, 3.47, 24.96], [1.77, 5.2, 25.06], [1.78, 3.47, 25.88], [1.65, 3.1, 26.75], [7.01, 8.75, 6.79], [0.0, 8.76, 7.74], [0.0, 7.01, 8.58], [1.75, 8.76, 8.58], [1.76, 7.01, 9.43], [1.74, 7.0, 10.39], [7.0, 8.76, 10.86], [0.0, 8.76, 11.82], [0.0, 7.01, 12.66], [1.75, 8.76, 12.66], [1.75, 7.01, 13.51], [1.75, 7.01, 14.47], [0.0, 8.76, 14.94], [0.0, 8.76, 15.91], [0.0, 7.01, 16.75], [1.75, 8.76, 16.75], [1.75, 7.01, 17.59], [1.75, 7.01, 18.56], [0.0, 8.76, 19.03], [0.0, 8.76, 19.99], [0.0, 7.01, 20.84], [1.75, 8.76, 20.84], [1.75, 7.01, 21.68], [1.75, 7.0, 22.64], [6.91, 8.84, 23.33], [6.96, 8.8, 24.29], [0.02, 6.92, 24.97], [1.74, 8.77, 25.08], [1.78, 6.96, 25.82], [1.87, 7.01, 26.78], [7.01, 12.26, 6.79], [0.0, 12.26, 7.74], [0.0, 10.51, 8.58], [1.75, 12.26, 8.58], [1.76, 10.51, 9.43], [1.74, 10.5, 10.39], [7.0, 12.26, 10.86], [0.0, 12.27, 11.82], [0.0, 10.51, 12.66], [1.75, 12.27, 12.66], [1.75, 10.51, 13.51], [1.75, 10.51, 14.47], [0.0, 12.27, 14.94], [0.0, 12.27, 15.91], [0.0, 10.51, 16.75], [1.75, 12.27, 16.75], [1.75, 10.51, 17.59], [1.75, 10.51, 18.56], [0.0, 12.27, 19.03], [0.0, 12.27, 19.99], [0.0, 10.51, 20.84], [1.75, 12.27, 20.84], [1.75, 10.51, 21.68], [1.76, 10.47, 22.64], [0.28, 12.1, 23.07], [0.08, 12.21, 24.01], [6.96, 10.63, 25.1], [1.73, 12.27, 25.06], [1.73, 10.58, 25.96], [1.67, 10.19, 26.83], [3.5, 1.74, 6.79], [3.51, 1.75, 7.74], [3.51, 14.01, 8.58], [5.26, 1.75, 8.58], [5.26, 14.02, 9.43], [5.25, 14.01, 10.39], [3.5, 1.75, 10.86], [3.5, 1.75, 11.82], [3.5, 0.0, 12.66], [5.26, 1.75, 12.66], [5.26, 0.0, 13.51], [5.26, 0.0, 14.47], [3.5, 1.75, 14.94], [3.5, 1.75, 15.91], [3.5, 0.0, 16.75], [5.26, 1.75, 16.75], [5.26, 0.0, 17.59], [5.26, 0.0, 18.56], [3.5, 1.75, 19.03], [3.5, 1.75, 19.99], [3.5, 0.0, 20.84], [5.26, 1.75, 20.84], [5.26, 0.0, 21.68], [5.25, 14.01, 22.64], [3.31, 1.88, 23.01], [3.46, 1.8, 23.95], [3.46, 0.02, 24.75], [5.32, 1.79, 24.43], [5.33, 0.01, 25.37], [5.02, 0.65, 26.05], [3.5, 5.25, 6.79], [3.51, 5.25, 7.74], [3.51, 3.5, 8.58], [5.26, 5.25, 8.58], [5.26, 3.5, 9.43], [5.25, 3.49, 10.39], [3.5, 5.25, 10.86], [3.5, 5.26, 11.82], [3.5, 3.5, 12.66], [5.26, 5.26, 12.66], [5.26, 3.5, 13.51], [5.26, 3.5, 14.47], [3.5, 5.26, 14.94], [3.5, 5.26, 15.91], [3.5, 3.5, 16.75], [5.26, 5.26, 16.75], [5.26, 3.5, 17.59], [5.26, 3.5, 18.56], [3.5, 5.26, 19.03], [3.5, 5.26, 19.99], [3.5, 3.5, 20.84], [5.26, 5.26, 20.84], [5.26, 3.5, 21.68], [5.25, 3.56, 22.64], [3.34, 5.12, 23.12], [3.47, 5.18, 24.08], [3.51, 3.45, 24.98], [5.29, 5.11, 24.77], [5.31, 3.46, 25.69], [5.13, 2.83, 26.4], [3.5, 8.75, 6.79], [3.51, 8.76, 7.74], [3.51, 7.01, 8.58], [5.26, 8.76, 8.58], [5.26, 7.01, 9.43], [5.25, 7.0, 10.39], [3.5, 8.76, 10.86], [3.5, 8.76, 11.82], [3.5, 7.01, 12.66], [5.26, 8.76, 12.66], [5.26, 7.01, 13.51], [5.26, 7.01, 14.47], [3.5, 8.76, 14.94], [3.5, 8.76, 15.91], [3.5, 7.01, 16.75], [5.26, 8.76, 16.75], [5.26, 7.01, 17.59], [5.26, 7.01, 18.56], [3.5, 8.76, 19.03], [3.5, 8.76, 19.99], [3.5, 7.01, 20.84], [5.26, 8.76, 20.84], [5.26, 7.01, 21.68], [5.26, 6.95, 22.64], [3.61, 8.88, 23.32], [3.54, 8.82, 24.28], [3.51, 6.93, 24.91], [5.25, 8.76, 25.08], [5.24, 6.62, 25.81], [5.39, 7.42, 26.38], [3.5, 12.26, 6.79], [3.51, 12.26, 7.74], [3.51, 10.51, 8.58], [5.26, 12.26, 8.58], [5.26, 10.51, 9.43], [5.25, 10.5, 10.39], [3.5, 12.26, 10.86], [3.5, 12.27, 11.82], [3.5, 10.51, 12.66], [5.26, 12.27, 12.66], [5.26, 10.51, 13.51], [5.26, 10.51, 14.47], [3.5, 12.27, 14.94], [3.5, 12.27, 15.91], [3.5, 10.51, 16.75], [5.26, 12.27, 16.75], [5.26, 10.51, 17.59], [5.26, 10.51, 18.56], [3.5, 12.27, 19.03], [3.5, 12.27, 19.99], [3.5, 10.51, 20.84], [5.26, 12.27, 20.84], [5.26, 10.51, 21.68], [5.26, 10.57, 22.64], [3.18, 12.18, 23.06], [3.38, 12.24, 24.0], [3.48, 10.64, 25.07], [5.24, 12.36, 24.56], [5.17, 11.15, 25.95], [5.17, 10.33, 26.49], [2.07, 9.74, 46.98], [0.62, 2.73, 46.99], [1.51, 4.72, 45.88], [1.19, 11.74, 45.88], [2.63, 8.73, 45.75], [0.07, 1.72, 45.75], [5.29, 1.68, 45.48], [4.42, 8.69, 45.49], [6.05, 11.14, 45.27], [3.66, 4.12, 45.27], [2.28, 7.07, 45.36], [0.43, 0.06, 45.36], [4.94, 13.32, 44.33], [4.77, 6.31, 44.33], [4.27, 2.73, 44.47], [5.44, 9.74, 44.47], [0.72, 2.64, 44.28], [1.99, 9.65, 44.28], [0.26, 5.35, 43.7], [2.45, 12.36, 43.7], [3.53, 1.49, 43.52], [6.18, 8.49, 43.53], [4.51, 10.61, 43.18], [5.2, 3.6, 43.18], [6.98, 3.75, 43.1], [2.74, 10.76, 43.09], [1.26, 7.57, 42.82], [1.44, 0.56, 42.82], [5.94, 13.74, 42.23], [3.77, 6.73, 42.23], [0.31, 2.96, 41.61], [2.4, 9.98, 41.6], [4.89, 9.09, 41.11], [4.82, 2.08, 41.11], [6.24, 12.86, 40.79], [3.47, 5.85, 40.79], [1.68, 5.93, 40.64], [1.02, 12.94, 40.65], [2.7, 1.09, 40.49], [7.01, 8.1, 40.5], [5.89, 11.25, 40.29], [3.83, 4.24, 40.28], [1.35, 3.37, 39.5], [1.35, 10.38, 39.49], [0.67, 6.88, 39.5], [2.04, 13.88, 39.5], [4.2, 6.87, 39.49], [5.52, 13.88, 39.49], [3.83, 9.5, 38.7], [5.88, 2.49, 38.71], [7.01, 5.66, 38.49], [2.7, 12.66, 38.5], [1.02, 0.8, 38.35], [1.68, 7.82, 38.35], [3.48, 7.9, 38.2], [6.24, 0.89, 38.2], [4.82, 11.67, 37.88], [4.89, 4.66, 37.88], [2.42, 3.77, 37.35], [0.28, 10.78, 37.35], [3.79, 7.04, 36.74], [5.93, 0.03, 36.74], [1.39, 13.16, 36.21], [1.32, 6.15, 36.21], [2.73, 2.91, 35.89], [6.98, 9.92, 35.89], [5.19, 10.0, 35.74], [4.53, 3.0, 35.75], [6.21, 5.16, 35.59], [3.51, 12.17, 35.6], [2.38, 1.31, 35.39], [0.32, 8.32, 35.39], [4.86, 7.45, 34.6], [4.86, 0.44, 34.6], [4.17, 10.95, 34.6], [5.54, 3.94, 34.6], [0.69, 10.95, 34.59], [2.01, 3.93, 34.59], [0.33, 13.58, 33.8], [2.38, 6.57, 33.81], [3.51, 9.73, 33.59], [6.21, 2.71, 33.6], [4.53, 4.88, 33.45], [5.19, 11.89, 33.45], [6.98, 11.97, 33.31], [2.74, 4.96, 33.3], [1.32, 1.73, 32.98], [1.39, 8.74, 32.98], [5.86, 7.86, 32.4], [3.72, 0.74, 32.54], [0.31, 11.07, 31.88], [2.41, 4.07, 31.87], [4.95, 3.26, 31.32], [4.77, 10.31, 31.3], [6.25, 7.03, 30.95], [3.43, 0.01, 31.01], [1.65, 0.17, 30.87], [1.02, 7.23, 30.87], [2.7, 9.35, 30.5], [0.02, 2.35, 30.53], [6.0, 5.4, 30.4], [3.72, 12.45, 30.37], [1.29, 11.62, 29.78], [1.42, 4.52, 29.77], [0.7, 1.05, 29.6], [2.0, 8.07, 29.59], [4.17, 1.22, 29.94], [5.53, 8.0, 29.63], [3.78, 3.77, 29.0], [5.98, 10.8, 29.1], [0.08, 13.71, 28.77], [2.61, 6.67, 28.79], [0.96, 8.99, 28.45], [1.76, 2.01, 28.51], [3.55, 2.12, 28.52], [6.2, 9.2, 28.47], [4.7, 5.82, 28.11], [5.1, 12.89, 27.78], [4.29, 1.34, 27.23], [5.41, 8.8, 27.03]], "largest_force_eV_per_A": 0.033}, "run_times": ["structure search with the learned potential PET-MAD and D3 (360 atoms): 2,165 s on 16 vCPUs (AMD EPYC).", "r²SCAN+rVV10 potentials and edges of a bulk crystal in our DFT code, 2 runs (6 to 30 atoms): 3 to 19 s each on 16 vCPUs (AMD EPYC).", "HSE06 band edges of a bulk crystal in our DFT code (6 atoms): 5 s on 16 vCPUs (AMD EPYC).", "HSE06 band edges of a bulk crystal in our DFT code (30 atoms): 25 s on 60 vCPUs (Intel Xeon).", "r²SCAN+rVV10 relaxation of a slab in our DFT code, 3 runs (120 to 360 atoms): 94 to 590 s each on 16 vCPUs (AMD EPYC).", "r²SCAN+rVV10 single point of a slab in our DFT code, 3 runs (120 to 360 atoms): 70 to 435 s each on 16 vCPUs (AMD EPYC)."]}